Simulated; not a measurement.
{"series": "Paramagnetic pairs with an interstitial H in hafnon, HfSiO₄, at the charge +2", "what_changes": "its partner (a small v is a vacancy)", "about": "These values are gathered from the members' own records, and the series may have further members that aren't given here. A pair of members is compared in the methods that have both. The methods disagree on it if two put it in opposite orders, each by more than any stated margin, and it's otherwise too close to tell if one is within that margin. Signs are counted likewise. A percentage is null where the mean size is within the margin. Agreement between methods doesn't show that they're right.", "quantities": [{"quantity": "the principal hyperfine coupling of ¹⁷⁷Hf, for the shell and along the axis where it's largest in HSE06, in MHz", "methods_and_checks": ["These are calculated by DFT in VASP, in HSE06, a dielectric-dependent PBE0, r²SCAN and PBEsol, all at HSE06's static structure, with no spin–orbit coupling. Even in the hybrids, a small isotropic part can be off by tens of per cent or more for that reason, as each record's tests on radicals show. Each cell has one k-point. For the same spin density a coupling goes as 1/S. Against measured couplings, HSE06's median error in size was 7% for nuclei other than transition-metal guests' own, which passed our check, and 39% for those, which missed it: d³ and d⁵ ions were too small, and the d⁷ and d⁸ ions of Co, Ni and Cu too large."], "members": [{"member": "La_Hf, S = 1", "HSE06": -9.6, "DD-PBE0": -9.83, "r²SCAN": -8.63, "PBEsol": -6.79}, {"member": "Si_Hf, S = 1/2", "HSE06": -17.3, "DD-PBE0": -17.6, "r²SCAN": -15.9, "PBEsol": -11.6}], "agreement": {"margin": 1.0, "all methods": {"on_each_member's_sign": {"agree": 2, "disagree": 0}, "on_each_pair's_order": {"agree": 1, "disagree": 0}}, "DD-PBE0 against HSE06": {"on_each_member's_sign": {"agree": 2, "disagree": 0}, "on_each_pair's_order": {"agree": 1, "disagree": 0}, "mean_difference": -0.265, "mean_absolute_difference_as_percent_of_the_mean_size": 2.0, "mean_absolute_difference_in_changes_between_members_as_percent_of_their_mean_size": 0.9}, "r²SCAN against HSE06": {"on_each_member's_sign": {"agree": 2, "disagree": 0}, "on_each_pair's_order": {"agree": 1, "disagree": 0}, "mean_difference": 1.18, "mean_absolute_difference_as_percent_of_the_mean_size": 8.8, "mean_absolute_difference_in_changes_between_members_as_percent_of_their_mean_size": 5.6}, "PBEsol against HSE06": {"on_each_member's_sign": {"agree": 2, "disagree": 0}, "on_each_pair's_order": {"agree": 1, "disagree": 0}, "mean_difference": 4.26, "mean_absolute_difference_as_percent_of_the_mean_size": 31.6, "mean_absolute_difference_in_changes_between_members_as_percent_of_their_mean_size": 37.5}}}, {"quantity": "the principal hyperfine coupling of ¹⁷O, for the shell and along the axis where it's largest in HSE06, in MHz", "methods_and_checks": ["These are calculated by DFT in VASP, in HSE06, a dielectric-dependent PBE0, r²SCAN and PBEsol, all at HSE06's static structure, with no spin–orbit coupling. Even in the hybrids, a small isotropic part can be off by tens of per cent or more for that reason, as each record's tests on radicals show. Each cell has one k-point. For the same spin density a coupling goes as 1/S. Against measured couplings, HSE06's median error in size was 7% for nuclei other than transition-metal guests' own, which passed our check, and 39% for those, which missed it: d³ and d⁵ ions were too small, and the d⁷ and d⁸ ions of Co, Ni and Cu too large."], "members": [{"member": "La_Hf, S = 1", "HSE06": -120.0, "DD-PBE0": -122.0, "r²SCAN": -122.0, "PBEsol": -86.0}, {"member": "Si_Hf, S = 1/2", "HSE06": -281.0, "DD-PBE0": -288.0, "r²SCAN": -281.0, "PBEsol": -177.0}], "agreement": {"margin": 1.0, "all methods": {"on_each_member's_sign": {"agree": 2, "disagree": 0}, "on_each_pair's_order": {"agree": 1, "disagree": 0}}, "DD-PBE0 against HSE06": {"on_each_member's_sign": {"agree": 2, "disagree": 0}, "on_each_pair's_order": {"agree": 1, "disagree": 0}, "mean_difference": -4.5, "mean_absolute_difference_as_percent_of_the_mean_size": 2.2, "mean_absolute_difference_in_changes_between_members_as_percent_of_their_mean_size": 3.1}, "r²SCAN against HSE06": {"on_each_member's_sign": {"agree": 2, "disagree": 0}, "on_each_pair's_order": {"agree": 1, "disagree": 0}, "mean_difference": -1.0, "mean_absolute_difference_as_percent_of_the_mean_size": 0.5, "mean_absolute_difference_in_changes_between_members_as_percent_of_their_mean_size": 1.2}, "PBEsol against HSE06": {"on_each_member's_sign": {"agree": 2, "disagree": 0}, "on_each_pair's_order": {"agree": 1, "disagree": 0}, "mean_difference": 69.0, "mean_absolute_difference_as_percent_of_the_mean_size": 34.4, "mean_absolute_difference_in_changes_between_members_as_percent_of_their_mean_size": 43.5}}}, {"quantity": "the principal hyperfine coupling of ²⁹Si, for the shell and along the axis where it's largest in HSE06, in MHz", "methods_and_checks": ["These are calculated by DFT in VASP, in HSE06, a dielectric-dependent PBE0, r²SCAN and PBEsol, all at HSE06's static structure, with no spin–orbit coupling. Even in the hybrids, a small isotropic part can be off by tens of per cent or more for that reason, as each record's tests on radicals show. Each cell has one k-point. For the same spin density a coupling goes as 1/S. Against measured couplings, HSE06's median error in size was 7% for nuclei other than transition-metal guests' own, which passed our check, and 39% for those, which missed it: d³ and d⁵ ions were too small, and the d⁷ and d⁸ ions of Co, Ni and Cu too large."], "members": [{"member": "La_Hf, S = 1", "HSE06": 13.0, "DD-PBE0": 13.2, "r²SCAN": 12.5, "PBEsol": 9.81}, {"member": "Si_Hf, S = 1/2", "HSE06": 28.4, "DD-PBE0": 28.7, "r²SCAN": 28.4, "PBEsol": 23.1}], "agreement": {"margin": 1.0, "all methods": {"on_each_member's_sign": {"agree": 2, "disagree": 0}, "on_each_pair's_order": {"agree": 1, "disagree": 0}}, "DD-PBE0 against HSE06": {"on_each_member's_sign": {"agree": 2, "disagree": 0}, "on_each_pair's_order": {"agree": 1, "disagree": 0}, "mean_difference": 0.25, "mean_absolute_difference_as_percent_of_the_mean_size": 1.2, "mean_absolute_difference_in_changes_between_members_as_percent_of_their_mean_size": 0.6}, "r²SCAN against HSE06": {"on_each_member's_sign": {"agree": 2, "disagree": 0}, "on_each_pair's_order": {"agree": 1, "disagree": 0}, "mean_difference": -0.25, "mean_absolute_difference_as_percent_of_the_mean_size": 1.2, "mean_absolute_difference_in_changes_between_members_as_percent_of_their_mean_size": 3.2}, "PBEsol against HSE06": {"on_each_member's_sign": {"agree": 2, "disagree": 0}, "on_each_pair's_order": {"agree": 1, "disagree": 0}, "mean_difference": -4.24, "mean_absolute_difference_as_percent_of_the_mean_size": 20.5, "mean_absolute_difference_in_changes_between_members_as_percent_of_their_mean_size": 13.7}}}]}